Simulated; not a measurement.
{"series": "On the (100) face of a rock-salt oxide, Zn(CH₃)₂ converts the oxide: a metal atom leaves with CH₃ ligands, and the rest of the reagent stays", "what_changes": "the compound", "about": "These values are gathered from the members' own records, and the series may have further members that aren't given here. A pair of members is compared in the methods that have both. The methods disagree on it if two put it in opposite orders, each by more than any stated margin, and it's otherwise too close to tell if one is within that margin. Signs are counted likewise. A percentage is null where the mean size is within the margin. Agreement between methods doesn't show that they're right.", "quantities": [{"quantity": "the energy of the conversion, in eV", "methods_and_checks": ["A model of a step in thermal atomic layer etching. Materials and reagents are varied systematically, so this pair needn't be a known or workable etch. Each value is the energy of its equation's right side less the left, so a large positive one is a very unfavourable step. What isn't in square brackets is a gas. Each gas is the one written molecule, though some would condense or form dimers, as those of Al and Ga do strongly. A conversion counts from the free reagent and the bare surface, so it includes the binding of all that stays. The merely adsorbed reagent may lie far lower, so a negative value doesn't show that the oxide is etched. Plane-wave PAW DFT, with no zero-point terms. Learned potentials proposed the structures, r²SCAN+rVV10 converged them, and any other method is a single point on those. RPBE has no dispersion term, so can put a state that dispersion binds, as it does a large adsorbed molecule, far too high. This sort of step hasn't been checked against measurements on surfaces. With two or more ligands on the atom, one search alone can miss a far lower form. "], "members": [{"member": "MgO", "note": "[surface] + Zn(CH₃)₂ → [converted surface] + Mg(CH₃)₂.", "r²SCAN+rVV10": 2.96, "HSE06-D3(BJ)": 3.02, "rev-vdW-DF2": 2.98, "RPBE": 3.02, "ωB97M-V": 2.9}, {"member": "MnO", "note": "[surface] + Zn(CH₃)₂ → [converted surface] + Mn(CH₃)₂. HSE06-D3(BJ) is less sure here.", "r²SCAN+rVV10": 2.16, "HSE06-D3(BJ)": 2.18, "rev-vdW-DF2": 2.32, "RPBE": 2.13, "ωB97M-V": 2.23}], "agreement": {"margin": 0.03, "all methods but RPBE": {"on_each_member's_sign": {"agree": 2, "disagree": 0}, "on_each_pair's_order": {"agree": 1, "disagree": 0}}, "all methods": {"on_each_member's_sign": {"agree": 2, "disagree": 0}, "on_each_pair's_order": {"agree": 1, "disagree": 0}}, "HSE06-D3(BJ) against r²SCAN+rVV10": {"on_each_member's_sign": {"agree": 2, "disagree": 0}, "on_each_pair's_order": {"agree": 1, "disagree": 0}, "mean_difference": 0.04, "mean_absolute_difference_as_percent_of_the_mean_size": 1.6, "mean_absolute_difference_in_changes_between_members_as_percent_of_their_mean_size": 5.0}, "rev-vdW-DF2 against r²SCAN+rVV10": {"on_each_member's_sign": {"agree": 2, "disagree": 0}, "on_each_pair's_order": {"agree": 1, "disagree": 0}, "mean_difference": 0.09, "mean_absolute_difference_as_percent_of_the_mean_size": 3.5, "mean_absolute_difference_in_changes_between_members_as_percent_of_their_mean_size": 17.5}, "ωB97M-V against r²SCAN+rVV10": {"on_each_member's_sign": {"agree": 2, "disagree": 0}, "on_each_pair's_order": {"agree": 1, "disagree": 0}, "mean_difference": 0.005, "mean_absolute_difference_as_percent_of_the_mean_size": 2.5, "mean_absolute_difference_in_changes_between_members_as_percent_of_their_mean_size": 16.2}, "RPBE against r²SCAN+rVV10": {"on_each_member's_sign": {"agree": 2, "disagree": 0}, "on_each_pair's_order": {"agree": 1, "disagree": 0}, "mean_difference": 0.015, "mean_absolute_difference_as_percent_of_the_mean_size": 1.8, "mean_absolute_difference_in_changes_between_members_as_percent_of_their_mean_size": 11.3}}}]}